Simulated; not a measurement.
{"formula": "In4P6N12S", "space_group": "Cm", "property": "Bader charges", "method": {"name": "r²SCAN, with Bader's analysis of the density", "program": "our DFT code", "known_error": "In our tests on over 100 crystals, our DFT code's and VASP's mean charges of an element differed by 0.01 e in the median, and by about 0.3 e at most, in perchlorates, where our DFT code's match a calculation with all the electrons."}, "notes": ["Sites are numbered by element in the order of the structure's list, and are given only where an element's atoms differ by 0.05 e or more.", "A Bader charge is not an oxidation state: in a salt it's usually smaller, and in an alloy it also counts how the atoms share the space.", "Our own script averages the atoms' charges, and gives any maximum of the density on a bond between two like atoms of a non-metal or metalloid to those atoms."], "structure": {"cell": {"a": 8.761, "b": 11.807, "c": 7.432, "beta": 126.12}, "sites": [["In", "2a", 0, 0, 0], ["In", "2a", 0.2302, 0, 0.534], ["In", "4b", 0.2799, 0.3238, 0.2581], ["P", "4b", 0.0848, 0.3749, 0.4992], ["P", "4b", 0.3357, 0.1283, -0.0034], ["P", "4b", 0.4539, 0.2558, 0.7496], ["N", "2a", 0.2679, 0, 0.9666], ["N", "2a", 0.5191, 0, 0.5138], ["N", "4b", 0.0229, 0.337, 0.249], ["N", "4b", 0.1683, 0.211, 0.9675], ["N", "4b", 0.3134, 0.3643, 0.6621], ["N", "4b", 0.379, 0.1533, 0.8181], ["N", "4b", 0.4609, 0.2173, 0.5388], ["S", "2a", 0.7154, 0, 0.0677]], "relaxed_in": "r²SCAN", "starting_structure": "a guess, made by putting other elements into another crystal's structure, and relaxing or resizing it with learned potentials"}, "values": {"mean_charges_e": {"In": 1.19, "P": 3.64, "N": -2.14, "S": -0.89}, "charges_of_unlike_sites_e": {"In1": 0.76, "In2": 0.72, "In3": 1.64, "N1": -2.21, "N2": -2.17, "N3": -2.12, "N4": -2.11, "N5": -2.17, "N6": -2.19, "N7": -2.07}, "mean_basin_volumes_Å3": {"In": 20.6, "P": 3.5, "N": 15.2, "S": 25.1}}, "ground_state": {"method": "r²SCAN", "program": "our DFT code", "energy_above_hull_meV_per_atom": 79, "magnetic_order": "none"}, "notes_on_the_results": {"notes": ["The remaining notes are on the crystal's structure and ground state.", "At its size, the gap in r²SCAN is typically 20 to 40% too narrow, by our tests, and can be under half the real one."]}, "run_times": {"this_property": ["Our DFT code, r²SCAN single point with Bader charges (23 atoms, 5×5×5 k-mesh): 21 s on 16 vCPUs (AMD EPYC)."]}}